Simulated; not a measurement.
{"material": "P6₃mc GaN(10-10) on I4/mmm SrO₂(001)", "family": "junctions of semiconductors and insulators", "design": {"substrate": "SrO2", "film": "GaN", "fit": 1}, "method": "One abrupt interface between two stoichiometric slabs in vacuum, at 0 K, with the film strained to the substrate. Indices are on the axes of each space group's standard setting. Each crystal was relaxed beforehand in r²SCAN+rVV10 in VASP. The learned potential PET-MAD ranked its faces and endings, and with D3 chose the arrangement, and but for magnetic metals and some other magnets set the film's thinning and inner displacements and each slab's far face, which DFT holds as they are. r²SCAN+rVV10 in our DFT code (PAW, 480 eV, dipole correction) relaxed up to 6 Å on each side of the interface, and the same atoms of each slab alone, for up to three pairs of endings. The values are those of the pair with the highest work of separation less the cost of its two cuts, which is the potential's less what the bare slabs gain in DFT. Band edges are those of the unstrained bulk crystals in HSE06, plus any spin–orbit shift from r²SCAN in VASP, lined up by the atoms' potentials in each slab's middle, and followed to the interface along any field there.", "check_against_measurements": {"summary": "The valence offsets were compared with published measurements on 103 pairs, whatever face was measured, and the conduction offsets on 40, many of them derived from measured gaps. They were 0.91 and 0.93 eV off (root mean square). Half of the valence offsets were within 0.38 eV, but 19 missed by over 1 eV, and the worst by 3.9 eV. Sorted afterwards, those with a face that is said to be made neutral by a partly filled plane, or with a warning of a field, did no better than predicting no change, and those with a gap of over 6 eV were about 1.2 eV off. The work and the dipole are unchecked. About a fifth of the library was added after this comparison: most of its magnets, ordered alloys and semimetals, every crystal of over 24 atoms, and those with Pr, Nd or a noble gas.", "properties": {"valence offset": {"bar": "missed, with a mean error in a change of 0.92 eV, against a bar of 0.35 and 1.76 for predicting no change", "least_change_taken_as_resolved": "0.95 eV"}, "conduction offset": {"bar": "missed, with a mean error in a change of 0.70 eV, against a bar of 0.35 and 1.42 for predicting no change", "least_change_taken_as_resolved": "0.95 eV"}}}, "known_limit": "Our DFT code often warns that a k-mesh, which is shifted off Γ, lacks the crystal's symmetry. For 107 bulk crystals with that warning, the HSE06 gaps were within 0.1 eV of VASP's. Its effect on the slabs is untested.", "warnings": ["Nothing tests how far the two crystals would react in time, or whether this interface could be grown. Other faces, endings or oxygen contents can give very different values."], "caution": "Some of these results are doubtful; see the notes after them.", "substrate": {"formula": "SrO2", "space_group": "I4/mmm", "lattice_lengths_A": [3.532, 3.532, 6.64], "face": "(001)", "cells_in_the_ending": 1, "outer_planes_before_relaxing": "O, Sr at 0.7 Å, O at 1.5 Å", "on_the_relaxed_bare_face": "each element's outermost atom lies at a depth of 0.0 Å for O and 0.8 Å for Sr", "hse06_gap_eV": 4.7, "r2scan_rvv10_gap_without_spin_orbit_coupling_eV": 3.46, "spin_orbit_coupling_included": true, "bare_ionisation_energy_eV": 5.97, "bare_electron_affinity_eV": 1.27}, "film": {"formula": "GaN", "space_group": "P6_3mc", "lattice_lengths_A": [3.182, 3.182, 5.183], "face": "(10-10)", "cells_in_the_ending": 1, "outer_planes_before_relaxing": "GaN, GaN at 0.9 Å, GaN at 2.8 Å", "on_the_relaxed_bare_face": "each element's outermost atom lies at a depth of 0.0 Å for N and 0.2 Å for Ga", "note": "The lattice lengths are the unstrained crystal's, and the bare levels the strained film's.", "hse06_gap_eV": 3.2, "r2scan_rvv10_gap_without_spin_orbit_coupling_eV": 2.32, "spin_orbit_coupling_included": true, "bare_ionisation_energy_eV": 6.45, "bare_electron_affinity_eV": 3.25}, "fit": "3 cells of GaN(10-10) on 4 of SrO₂(001), with [0001] along [110], in 49.9 Å² and 156 atoms; the film is strained by +4.6% and −3.6% in the plane and −0.6% along its normal", "values": {"valence_offset_eV": 1.13, "conduction_offset_eV": -0.37, "work_of_separation_J_per_m2": 0.82, "shortest_distance_across_A": 1.98, "interface_dipole_eV": 1.61, "alignment": "straddling (type I), with the lower conduction edge in GaN and the higher valence edge in GaN"}, "standard_errors": {}, "definitions": {"valence_offset_eV": "The film's valence edge less the substrate's.", "conduction_offset_eV": "The film's conduction edge less the substrate's.", "work_of_separation_J_per_m2": "The energy to part the interface into two relaxed slabs, with the film still strained.", "shortest_distance_across_A": "The shortest distance between an atom of the substrate and one of the film.", "interface_dipole_eV": "How far joining raises the film's levels against the substrate's, from where a common vacuum level puts them."}, "search": ["the learned potential PET-MAD, with D3's dispersion, relaxed 32 placings, and has a work of separation of 0.81 J/m² for this one", "SrO₂ ends, before relaxing and in one cell of its face, in O, Sr at 0.7 Å, O at 1.5 Å", "GaN ends, before relaxing and in one cell of its face, in GaN, GaN at 0.9 Å, GaN at 2.8 Å"], "other_endings": [], "bonding": "shortest distance across 1.98 Å (Ga–O, the film's atom first); contacts within 1.17 times their covalent radii and 0.7 Å of both atoms' shortest: Ga–O 4.0 per nm² at 1.98–2.06 Å, N–Sr 6.0 per nm² at 2.57–3.09 Å, Ga–Sr 2.0 per nm² at 3.22 Å", "structure": {"cell_A": [[3.532, 3.532, 0.0], [-7.063, 7.063, 0.0], [0.0, 0.0, 51.2]], "symbols": "O Sr O O Sr O O Sr O O Sr O O Sr O O Sr O O Sr O O Sr O O Sr O O Sr O O Sr O O Sr O O Sr O O Sr O O Sr O O Sr O O Sr O O Sr O O Sr O O Sr O O Sr O O Sr O O Sr O O Sr O Ga N Ga N Ga N Ga N Ga N Ga N Ga N Ga N Ga N Ga N Ga N Ga N Ga N Ga N Ga N Ga N Ga N Ga N Ga N Ga N Ga N Ga N Ga N Ga N Ga N Ga N Ga N Ga N Ga N Ga N Ga N Ga N Ga N Ga N Ga N Ga N Ga N Ga N Ga N Ga N Ga N Ga N", "substrate_atoms": 72, "positions_from_the_learned_potential_A": [[-0.0, 7.06, 6.52], [-1.77, 5.29, 7.32], [-0.0, 7.06, 8.03], [-1.78, 5.3, 9.88], [-0.0, 7.06, 10.63], [-1.77, 5.3, 11.37], [-3.53, 3.53, 13.19], [-1.77, 5.3, 13.94], [-3.53, 3.53, 14.69], [-1.77, 5.3, 16.51], [-3.53, 3.53, 17.26], [-1.77, 5.3, 18.01], [-3.53, 3.53, 19.83], [-1.77, 5.3, 20.41], [-3.55, 3.55, 21.34], [-1.72, 5.19, 24.85], [0.3, 6.74, 25.18], [-0.68, 4.5, 25.66], [-3.54, 7.06, 6.52], [-1.77, 8.82, 7.32], [-3.53, 7.06, 8.03], [-1.78, 8.83, 9.88], [-3.54, 7.06, 10.63], [-1.77, 8.83, 11.37], [-3.53, 7.06, 13.19], [-1.77, 8.83, 13.94], [-3.53, 7.06, 14.69], [-1.77, 8.83, 16.51], [-3.53, 7.06, 17.26], [-1.77, 8.83, 18.01], [-3.53, 7.06, 19.83], [-1.77, 8.84, 20.66], [-3.5, 7.03, 21.33], [-1.99, 9.05, 23.16], [-3.38, 6.92, 23.83], [-4.97, 4.99, 24.46], [-3.54, 10.59, 6.52], [-5.3, 8.82, 7.32], [-3.53, 10.59, 8.03], [1.76, 1.77, 9.88], [3.53, 3.53, 10.63], [1.77, 1.77, 11.37], [0.0, 0.0, 13.19], [1.77, 1.77, 13.94], [0.0, 0.0, 14.69], [1.77, 1.77, 16.51], [0.0, 0.0, 17.26], [1.77, 1.77, 18.01], [0.0, 0.0, 19.83], [-5.28, 8.82, 20.43], [-0.03, 0.03, 21.34], [-5.19, 8.7, 24.26], [-3.26, 10.32, 24.88], [-4.67, 8.31, 25.62], [-0.0, 3.52, 6.52], [1.76, 5.29, 7.32], [-0.0, 3.53, 8.03], [1.76, 5.3, 9.88], [-0.0, 3.53, 10.63], [1.77, 5.3, 11.37], [0.0, 3.53, 13.19], [-1.77, 1.77, 13.94], [0.0, 3.53, 14.69], [-1.77, 1.77, 16.51], [0.0, 3.53, 17.26], [-1.77, 1.77, 18.01], [0.0, 3.53, 19.83], [-1.78, 1.78, 20.64], [0.02, 3.52, 21.32], [-2.1, 2.11, 23.23], [0.14, 3.4, 23.7], [-1.4, 1.46, 24.39], [-0.34, 6.8, 44.44], [-1.61, 5.53, 44.68], [-0.82, 3.97, 43.91], [-2.18, 2.6, 43.85], [0.92, 5.71, 41.94], [-0.44, 4.35, 41.97], [0.35, 2.79, 41.11], [-1.02, 1.42, 41.11], [-0.25, 6.9, 39.25], [-1.61, 5.53, 39.24], [-0.84, 3.96, 38.36], [-2.2, 2.59, 38.38], [0.93, 5.72, 36.51], [-0.44, 4.35, 36.5], [0.34, 2.78, 35.62], [-1.03, 1.41, 35.64], [-0.25, 6.9, 33.78], [-1.61, 5.53, 33.76], [-0.84, 3.96, 32.88], [-2.2, 2.59, 32.9], [0.96, 5.71, 31.04], [-0.41, 4.34, 31.01], [0.34, 2.76, 30.11], [-1.02, 1.4, 30.14], [-0.23, 6.9, 28.37], [-1.6, 5.55, 28.35], [-0.91, 3.93, 27.52], [-2.24, 2.62, 27.51], [-2.69, 9.15, 44.44], [-3.97, 7.88, 44.68], [-3.17, 6.32, 43.91], [-4.53, 4.96, 43.85], [-1.43, 8.07, 41.94], [-2.79, 6.71, 41.97], [-2.0, 5.14, 41.11], [-3.37, 3.77, 41.11], [-2.6, 9.25, 39.25], [-3.97, 7.89, 39.24], [-3.19, 6.31, 38.36], [-4.56, 4.94, 38.38], [-1.42, 8.08, 36.51], [-2.79, 6.71, 36.5], [-2.01, 5.13, 35.62], [-3.38, 3.77, 35.64], [-2.6, 9.25, 33.78], [-3.97, 7.89, 33.76], [-3.19, 6.31, 32.88], [-4.56, 4.94, 32.9], [-1.43, 8.09, 31.05], [-2.79, 6.72, 31.03], [-2.01, 5.12, 30.22], [-3.38, 3.77, 30.24], [-2.58, 9.26, 28.25], [-3.95, 7.89, 28.3], [-3.27, 6.21, 27.74], [-4.53, 4.9, 27.45], [2.02, 4.44, 44.44], [0.74, 3.17, 44.68], [1.54, 1.61, 43.91], [0.18, 0.25, 43.85], [3.28, 3.36, 41.94], [1.92, 2.0, 41.97], [-4.35, 7.5, 41.11], [-5.72, 6.12, 41.11], [2.11, 4.54, 39.25], [0.74, 3.18, 39.24], [1.52, 1.6, 38.36], [0.15, 0.23, 38.38], [3.28, 3.37, 36.51], [1.92, 2.0, 36.5], [-4.37, 7.49, 35.62], [-5.73, 6.12, 35.64], [2.11, 4.54, 33.78], [0.74, 3.18, 33.76], [1.52, 1.6, 32.88], [0.15, 0.23, 32.9], [3.29, 3.38, 31.02], [1.91, 2.01, 31.01], [-4.38, 7.49, 30.19], [-5.73, 6.12, 30.16], [2.12, 4.56, 28.21], [0.76, 3.17, 28.19], [1.5, 1.52, 27.45], [0.15, 0.22, 27.42]], "relaxed_positions_A": [[-0.0, 7.06, 6.52], [-1.77, 5.29, 7.32], [-0.0, 7.06, 8.03], [-1.78, 5.3, 9.88], [-0.0, 7.06, 10.63], [-1.77, 5.3, 11.37], [-3.53, 3.53, 13.19], [-1.77, 5.3, 13.94], [-3.53, 3.53, 14.69], [-1.77, 5.3, 16.51], [-3.53, 3.53, 17.26], [-1.77, 5.3, 18.01], [-3.53, 3.53, 19.83], [-1.76, 5.29, 20.42], [-3.55, 3.54, 21.33], [-1.76, 5.26, 24.88], [0.29, 6.75, 25.18], [-0.72, 4.49, 25.62], [-3.54, 7.06, 6.52], [-1.77, 8.82, 7.32], [-3.53, 7.06, 8.03], [-1.78, 8.83, 9.88], [-3.54, 7.06, 10.63], [-1.77, 8.83, 11.37], [-3.53, 7.06, 13.19], [-1.77, 8.83, 13.94], [-3.53, 7.06, 14.69], [-1.77, 8.83, 16.51], [-3.53, 7.06, 17.26], [-1.77, 8.83, 18.01], [-3.53, 7.06, 19.83], [-1.77, 8.83, 20.71], [-3.49, 7.02, 21.32], [-1.99, 9.04, 23.16], [-3.38, 6.92, 23.87], [-5.0, 5.02, 24.48], [-3.54, 10.59, 6.52], [-5.3, 8.82, 7.32], [-3.53, 10.59, 8.03], [1.76, 1.77, 9.88], [3.53, 3.53, 10.63], [1.77, 1.77, 11.37], [0.0, 0.0, 13.19], [1.77, 1.77, 13.94], [0.0, 0.0, 14.69], [1.77, 1.77, 16.51], [0.0, 0.0, 17.26], [1.77, 1.77, 18.01], [0.0, 0.0, 19.83], [-5.28, 8.81, 20.44], [-0.03, 0.03, 21.33], [-5.19, 8.71, 24.26], [-3.27, 10.32, 24.9], [-4.67, 8.31, 25.62], [-0.0, 3.52, 6.52], [1.76, 5.29, 7.32], [-0.0, 3.53, 8.03], [1.76, 5.3, 9.88], [-0.0, 3.53, 10.63], [1.77, 5.3, 11.37], [0.0, 3.53, 13.19], [-1.77, 1.77, 13.94], [0.0, 3.53, 14.69], [-1.77, 1.77, 16.51], [0.0, 3.53, 17.26], [-1.77, 1.77, 18.01], [0.0, 3.53, 19.83], [-1.78, 1.78, 20.68], [0.04, 3.49, 21.31], [-2.14, 2.14, 23.2], [0.16, 3.38, 23.7], [-1.4, 1.43, 24.29], [-0.33, 6.8, 44.43], [-1.61, 5.53, 44.67], [-0.81, 3.97, 43.9], [-2.17, 2.6, 43.84], [0.93, 5.71, 41.93], [-0.43, 4.35, 41.96], [0.36, 2.79, 41.1], [-1.01, 1.41, 41.11], [-0.24, 6.9, 39.24], [-1.61, 5.53, 39.23], [-0.83, 3.95, 38.35], [-2.2, 2.59, 38.37], [0.94, 5.72, 36.5], [-0.43, 4.35, 36.49], [0.35, 2.78, 35.61], [-1.02, 1.41, 35.63], [-0.24, 6.9, 33.77], [-1.61, 5.53, 33.75], [-0.83, 3.95, 32.87], [-2.2, 2.59, 32.89], [0.96, 5.71, 31.03], [-0.41, 4.34, 31.0], [0.34, 2.76, 30.1], [-1.02, 1.4, 30.13], [-0.23, 6.91, 28.36], [-1.6, 5.55, 28.34], [-0.91, 3.94, 27.51], [-2.23, 2.62, 27.49], [-2.69, 9.15, 44.43], [-3.96, 7.88, 44.67], [-3.17, 6.32, 43.9], [-4.53, 4.96, 43.84], [-1.42, 8.07, 41.93], [-2.78, 6.7, 41.96], [-1.99, 5.14, 41.1], [-3.36, 3.77, 41.11], [-2.6, 9.25, 39.24], [-3.96, 7.88, 39.23], [-3.18, 6.31, 38.35], [-4.55, 4.94, 38.37], [-1.42, 8.07, 36.5], [-2.78, 6.71, 36.49], [-2.01, 5.13, 35.61], [-3.37, 3.76, 35.63], [-2.6, 9.25, 33.77], [-3.96, 7.88, 33.75], [-3.18, 6.31, 32.87], [-4.55, 4.94, 32.89], [-1.43, 8.09, 31.04], [-2.79, 6.72, 31.02], [-2.01, 5.12, 30.21], [-3.37, 3.77, 30.23], [-2.58, 9.26, 28.24], [-3.95, 7.89, 28.29], [-3.26, 6.21, 27.71], [-4.53, 4.91, 27.44], [2.02, 4.44, 44.43], [0.75, 3.17, 44.67], [1.54, 1.61, 43.9], [0.18, 0.25, 43.84], [3.29, 3.36, 41.93], [1.92, 2.0, 41.96], [-4.35, 7.5, 41.1], [-5.72, 6.12, 41.11], [2.11, 4.54, 39.24], [0.75, 3.18, 39.23], [1.52, 1.6, 38.35], [0.16, 0.23, 38.37], [3.29, 3.37, 36.5], [1.92, 2.0, 36.49], [-4.36, 7.49, 35.61], [-5.73, 6.12, 35.63], [2.11, 4.54, 33.77], [0.75, 3.18, 33.75], [1.52, 1.6, 32.87], [0.16, 0.23, 32.89], [3.29, 3.38, 31.01], [1.92, 2.01, 31.0], [-4.38, 7.49, 30.17], [-5.73, 6.12, 30.15], [2.12, 4.56, 28.21], [0.76, 3.18, 28.18], [1.5, 1.52, 27.45], [0.15, 0.22, 27.42]], "largest_force_eV_per_A": 0.044}, "notes_on_the_results": {"warnings": ["The joined cell has rearranged, moving an atom of O in SrO₂ by 1.7 Å, and another search could end elsewhere."]}, "run_times": ["structure search with the learned potential PET-MAD and D3 (156 atoms): 302 s on 16 vCPUs (Intel Xeon).", "r²SCAN+rVV10 potentials and edges of a bulk crystal in our DFT code, 2 runs (3 to 4 atoms): 6 to 7 s each on 16 vCPUs (Intel Xeon).", "HSE06 band edges of a bulk crystal in our DFT code, 2 runs (3 to 4 atoms): 8 to 9 s each on 16 vCPUs (Intel Xeon).", "r²SCAN+rVV10 relaxation of a slab in our DFT code, 3 runs (72 to 156 atoms): 73 to 920 s each on 16 vCPUs (Intel Xeon).", "r²SCAN+rVV10 single point of a slab in our DFT code, 3 runs (72 to 156 atoms): 53 to 158 s each on 16 vCPUs (Intel Xeon)."]}